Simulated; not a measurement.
{"series": "Interstitials diffusing along the Σ11 (113)[1-10] symmetric tilt boundary of CoSi2 (fluorite)", "what_changes": "the moving element", "about": "These values are gathered from the members' own records, and the series may have further members that aren't given here. A pair of members is compared in the methods that have both. The methods disagree on it if two put it in opposite orders, each by more than any stated margin, and it's otherwise too close to tell if one is within that margin. Signs are counted likewise. A percentage is null where the mean size is within the margin. Agreement between methods doesn't show that they're right.", "quantities": [{"quantity": "migration barrier in the easiest direction, in eV", "methods_and_checks": ["r²SCAN forms and saddles in the DFT code, from a learned potential's search, with the other methods as single points on those structures, scaled to their own lattices. They're at 0 K, with one defect in a small periodic cell. Each migration barrier counts from the lowest state in its own cell, so a boundary that binds the mover can have a higher one than the crystal and still carry more. A migration barrier leaves out the cost of forming the defect. Antisites weren't sought beside a guest, while one of the host's own defects stands for any small group that was found with that atom less or more. Too few measurements could be compared to pass or fail our migration barriers in conducting compounds. The mean error of r²SCAN was 1.56 eV for 3 loosely measured activation energies of guests in films of TiN (205% of their size, with all of ours too high). Such measurements disagree widely, and a film may have open gaps between its grains. "], "members": [{"member": "H as an interstitial", "r²SCAN": 0.73, "PBEsol": 0.74, "RPBE": 0.69}, {"member": "B as an interstitial", "note": "In the perfect crystal its lowest form is B on Co and what that has displaced, which in r²SCAN is 1.61 eV under the lowest listed one with no antisite. For B as an interstitial, at the boundary: its lowest form also has Co of the clean cell over 0.7 Å from any site, as when the guest pushes an atom aside or takes its place. The relaxed hops of its routes don't pass that form, so its barriers assume equilibrium between the forms, and leaving it may take more.", "r²SCAN": 1.54, "PBEsol": 1.56, "RPBE": 1.41}, {"member": "C as an interstitial", "note": "In the perfect crystal its lowest form is C on Co and what that has displaced, which in r²SCAN is 0.90 eV under the lowest listed one with no antisite.", "r²SCAN": 1.23, "PBEsol": 1.15, "RPBE": 0.99}, {"member": "O as an interstitial", "note": "For O as an interstitial, at the boundary: its lowest form also has Co of the clean cell over 0.7 Å from any site, as when the guest pushes an atom aside or takes its place. The relaxed hops of its routes don't pass that form, so its barriers assume equilibrium between the forms, and leaving it may take more.", "r²SCAN": 1.75, "PBEsol": 1.67, "RPBE": 1.59}, {"member": "F as an interstitial", "note": "For F as an interstitial, at the boundary: its lowest form also has Co of the clean cell over 0.7 Å from any site, as when the guest pushes an atom aside or takes its place. The relaxed hops of its routes don't pass that form, so its barriers assume equilibrium between the forms, and leaving it may take more. For F as an interstitial, at the boundary: the final single point at its highest point along [1-10] is magnetic, which lowers it by 0.10 eV in r²SCAN, and it wasn't relaxed in that state.", "r²SCAN": 2.1, "PBEsol": 2.31, "RPBE": 2.01}, {"member": "the Si interstitial", "note": "In the perfect crystal its lowest form is Si on Co and what that has displaced, which in r²SCAN is 0.97 eV under the lowest listed one with no antisite. For the Si interstitial, at the boundary: its highest hop along [1-10] moves 3 atoms at once, by 7.7 Å in all, in a cell only 8.4 Å wide, so its barrier may depend on that width.", "r²SCAN": 1.36, "PBEsol": 1.11, "RPBE": 1.12}, {"member": "the Co interstitial", "r²SCAN": 2.15, "PBEsol": 2.18, "RPBE": 1.89}], "agreement": {"margin": 0.05, "all methods": {"on_each_member's_sign": {"agree": 7, "disagree": 0}, "on_each_pair's_order": {"agree": 19, "disagree": 0, "too_close_to_tell": 2}}, "PBEsol against r²SCAN": {"on_each_member's_sign": {"agree": 7, "disagree": 0}, "on_each_pair's_order": {"agree": 19, "disagree": 0, "too_close_to_tell": 2}, "mean_difference": -0.02, "mean_absolute_difference_as_percent_of_the_mean_size": 6.3, "mean_absolute_difference_in_changes_between_members_as_percent_of_their_mean_size": 26.6}, "RPBE against r²SCAN": {"on_each_member's_sign": {"agree": 7, "disagree": 0}, "on_each_pair's_order": {"agree": 20, "disagree": 0, "too_close_to_tell": 1}, "mean_difference": -0.166, "mean_absolute_difference_as_percent_of_the_mean_size": 10.7, "mean_absolute_difference_in_changes_between_members_as_percent_of_their_mean_size": 16.7}}}, {"quantity": "segregation energy of the lowest state, in eV (negative where it's bound)", "methods_and_checks": [{"for": ["H as an interstitial", "B as an interstitial", "C as an interstitial", "O as an interstitial", "the Co interstitial"], "about": "r²SCAN forms and saddles in the DFT code, from a learned potential's search, with the other methods as single points on those structures, scaled to their own lattices. They're at 0 K, with one defect in a small periodic cell. Each migration barrier counts from the lowest state in its own cell, so a boundary that binds the mover can have a higher one than the crystal and still carry more. A migration barrier leaves out the cost of forming the defect. Antisites weren't sought beside a guest, while one of the host's own defects stands for any small group that was found with that atom less or more. Too few measurements could be compared to pass or fail our migration barriers in conducting compounds. The mean error of r²SCAN was 1.56 eV for 3 loosely measured activation energies of guests in films of TiN (205% of their size, with all of ours too high). Such measurements disagree widely, and a film may have open gaps between its grains. "}, {"for": ["F as an interstitial", "the Si interstitial"], "about": "r²SCAN forms and saddles in the DFT code, from a learned potential's search, with the other methods as single points on those structures, scaled to their own lattices. They're at 0 K, with one defect in a small periodic cell. Each migration barrier counts from the lowest state in its own cell, so a boundary that binds the mover can have a higher one than the crystal and still carry more. A migration barrier leaves out the cost of forming the defect. Antisites weren't sought beside a guest, while one of the host's own defects stands for any small group that was found with that atom less or more. Too few measurements could be compared to pass or fail our migration barriers in conducting compounds. The mean error of r²SCAN was 1.56 eV for 3 loosely measured activation energies of guests in films of TiN (205% of their size, with all of ours too high). Such measurements disagree widely, and a film may have open gaps between its grains. The perfect crystal's energy, from which a segregation energy counts, is corrected to a cell of 324 sites, by r²SCAN's change there, in every method. "}], "members": [{"member": "H as an interstitial", "r²SCAN": -0.51, "PBEsol": -0.45, "RPBE": -0.49}, {"member": "B as an interstitial", "note": "In the perfect crystal its lowest form is B on Co and what that has displaced, which in r²SCAN is 1.61 eV under the lowest listed one with no antisite. For B as an interstitial, at the boundary: its lowest form also has Co of the clean cell over 0.7 Å from any site, as when the guest pushes an atom aside or takes its place. The relaxed hops of its routes don't pass that form, so its barriers assume equilibrium between the forms, and leaving it may take more. For B as an interstitial, in the perfect crystal: its lowest form has an atom on another element's site, and might come apart. Such forms weren't sought systematically, so other cells may have one that was missed. In r²SCAN, at the relaxations' settings, it lies 1.57 eV under the lowest relaxed form with none, from which its barriers would be that much lower. Its routes don't pass that form, so its barriers assume equilibrium between the forms, and leaving it may take more. For B as an interstitial, in the perfect crystal: its route in any direction passes a form with an atom on another element's site, and such routes weren't sought systematically. For B as an interstitial, in the perfect crystal: its lowest form also has Co of the clean cell over 0.7 Å from any site, as when the guest pushes an atom aside or takes its place. ", "r²SCAN": -0.01, "PBEsol": 0.0, "RPBE": -0.19}, {"member": "C as an interstitial", "note": "In the perfect crystal its lowest form is C on Co and what that has displaced, which in r²SCAN is 0.90 eV under the lowest listed one with no antisite. For C as an interstitial, in the perfect crystal: its lowest form has an atom on another element's site, and might come apart. Such forms weren't sought systematically, so other cells may have one that was missed. In r²SCAN, at the relaxations' settings, it lies 0.82 eV under the lowest relaxed form with none, from which its barriers would be that much lower. Its routes don't pass that form, so its barriers assume equilibrium between the forms, and leaving it may take more. For C as an interstitial, in the perfect crystal: its lowest form also has Co of the clean cell over 0.7 Å from any site, as when the guest pushes an atom aside or takes its place. ", "r²SCAN": -0.84, "PBEsol": -0.69, "RPBE": -0.93}, {"member": "O as an interstitial", "note": "For O as an interstitial, at the boundary: its lowest form also has Co of the clean cell over 0.7 Å from any site, as when the guest pushes an atom aside or takes its place. The relaxed hops of its routes don't pass that form, so its barriers assume equilibrium between the forms, and leaving it may take more.", "r²SCAN": -1.24, "PBEsol": -1.35, "RPBE": -1.19}, {"member": "F as an interstitial", "note": "For F as an interstitial, at the boundary: its lowest form also has Co of the clean cell over 0.7 Å from any site, as when the guest pushes an atom aside or takes its place. The relaxed hops of its routes don't pass that form, so its barriers assume equilibrium between the forms, and leaving it may take more. For F as an interstitial, at the boundary: the final single point at its highest point along [1-10] is magnetic, which lowers it by 0.10 eV in r²SCAN, and it wasn't relaxed in that state. For F as an interstitial, in the perfect crystal: its lowest form also has Co of the clean cell over 0.7 Å from any site, as when the guest pushes an atom aside or takes its place. Its routes don't pass that form, so its barriers assume equilibrium between the forms, and leaving it may take more.", "r²SCAN": -1.76, "PBEsol": -1.75, "RPBE": -1.55}, {"member": "the Si interstitial", "note": "In the perfect crystal its lowest form is Si on Co and what that has displaced, which in r²SCAN is 0.97 eV under the lowest listed one with no antisite. For the Si interstitial, at the boundary: its highest hop along [1-10] moves 3 atoms at once, by 7.7 Å in all, in a cell only 8.4 Å wide, so its barrier may depend on that width. For the Si interstitial, in the perfect crystal: its lowest form has an atom on another element's site, and might come apart.", "r²SCAN": 0.11, "PBEsol": -0.06, "RPBE": -0.13}, {"member": "the Co interstitial", "r²SCAN": 0.22, "PBEsol": 0.13, "RPBE": 0.06}], "agreement": {"margin": 0.05, "all methods": {"on_each_member's_sign": {"agree": 5, "disagree": 1, "too_close_to_tell": 1}, "on_each_pair's_order": {"agree": 20, "disagree": 1}}, "PBEsol against r²SCAN": {"on_each_member's_sign": {"agree": 5, "disagree": 1, "too_close_to_tell": 1}, "on_each_pair's_order": {"agree": 20, "disagree": 1}, "mean_difference": -0.02, "mean_absolute_difference_as_percent_of_the_mean_size": 12.8, "mean_absolute_difference_in_changes_between_members_as_percent_of_their_mean_size": 14.8}, "RPBE against r²SCAN": {"on_each_member's_sign": {"agree": 5, "disagree": 1, "too_close_to_tell": 1}, "on_each_pair's_order": {"agree": 21, "disagree": 0}, "mean_difference": -0.0557, "mean_absolute_difference_as_percent_of_the_mean_size": 20.3, "mean_absolute_difference_in_changes_between_members_as_percent_of_their_mean_size": 21.0}}}, {"quantity": "migration barrier in the easiest direction less the perfect crystal's, in eV", "methods_and_checks": ["r²SCAN forms and saddles in the DFT code, from a learned potential's search, with the other methods as single points on those structures, scaled to their own lattices. They're at 0 K, with one defect in a small periodic cell. Each migration barrier counts from the lowest state in its own cell, so a boundary that binds the mover can have a higher one than the crystal and still carry more. A migration barrier leaves out the cost of forming the defect. Antisites weren't sought beside a guest, while one of the host's own defects stands for any small group that was found with that atom less or more. Too few measurements could be compared to pass or fail our migration barriers in conducting compounds. The mean error of r²SCAN was 1.56 eV for 3 loosely measured activation energies of guests in films of TiN (205% of their size, with all of ours too high). Such measurements disagree widely, and a film may have open gaps between its grains. "], "members": [{"member": "H as an interstitial", "r²SCAN": 0.52, "PBEsol": 0.44, "RPBE": 0.48}, {"member": "B as an interstitial", "note": "In the perfect crystal its lowest form is B on Co and what that has displaced, which in r²SCAN is 1.61 eV under the lowest listed one with no antisite. For B as an interstitial, at the boundary: its lowest form also has Co of the clean cell over 0.7 Å from any site, as when the guest pushes an atom aside or takes its place. The relaxed hops of its routes don't pass that form, so its barriers assume equilibrium between the forms, and leaving it may take more. For B as an interstitial, in the perfect crystal: its lowest form has an atom on another element's site, and might come apart. Such forms weren't sought systematically, so other cells may have one that was missed. In r²SCAN, at the relaxations' settings, it lies 1.57 eV under the lowest relaxed form with none, from which its barriers would be that much lower. Its routes don't pass that form, so its barriers assume equilibrium between the forms, and leaving it may take more. For B as an interstitial, in the perfect crystal: its route in any direction passes a form with an atom on another element's site, and such routes weren't sought systematically. For B as an interstitial, in the perfect crystal: its lowest form also has Co of the clean cell over 0.7 Å from any site, as when the guest pushes an atom aside or takes its place. ", "r²SCAN": -0.87, "PBEsol": -0.84, "RPBE": -0.67}, {"member": "C as an interstitial", "note": "In the perfect crystal its lowest form is C on Co and what that has displaced, which in r²SCAN is 0.90 eV under the lowest listed one with no antisite. For C as an interstitial, in the perfect crystal: its lowest form has an atom on another element's site, and might come apart. Such forms weren't sought systematically, so other cells may have one that was missed. In r²SCAN, at the relaxations' settings, it lies 0.82 eV under the lowest relaxed form with none, from which its barriers would be that much lower. Its routes don't pass that form, so its barriers assume equilibrium between the forms, and leaving it may take more. For C as an interstitial, in the perfect crystal: its lowest form also has Co of the clean cell over 0.7 Å from any site, as when the guest pushes an atom aside or takes its place. ", "r²SCAN": -0.29, "PBEsol": -0.39, "RPBE": -0.19}, {"member": "O as an interstitial", "note": "For O as an interstitial, at the boundary: its lowest form also has Co of the clean cell over 0.7 Å from any site, as when the guest pushes an atom aside or takes its place. The relaxed hops of its routes don't pass that form, so its barriers assume equilibrium between the forms, and leaving it may take more.", "r²SCAN": 0.6, "PBEsol": 0.78, "RPBE": 0.7}, {"member": "F as an interstitial", "note": "For F as an interstitial, at the boundary: its lowest form also has Co of the clean cell over 0.7 Å from any site, as when the guest pushes an atom aside or takes its place. The relaxed hops of its routes don't pass that form, so its barriers assume equilibrium between the forms, and leaving it may take more. For F as an interstitial, at the boundary: the final single point at its highest point along [1-10] is magnetic, which lowers it by 0.10 eV in r²SCAN, and it wasn't relaxed in that state. For F as an interstitial, in the perfect crystal: its lowest form also has Co of the clean cell over 0.7 Å from any site, as when the guest pushes an atom aside or takes its place. Its routes don't pass that form, so its barriers assume equilibrium between the forms, and leaving it may take more.", "r²SCAN": 0.53, "PBEsol": 0.84, "RPBE": 0.64}, {"member": "the Si interstitial", "note": "In the perfect crystal its lowest form is Si on Co and what that has displaced, which in r²SCAN is 0.97 eV under the lowest listed one with no antisite. For the Si interstitial, at the boundary: its highest hop along [1-10] moves 3 atoms at once, by 7.7 Å in all, in a cell only 8.4 Å wide, so its barrier may depend on that width. For the Si interstitial, in the perfect crystal: its lowest form has an atom on another element's site, and might come apart.", "r²SCAN": -1.67, "PBEsol": -1.67, "RPBE": -1.49}, {"member": "the Co interstitial", "r²SCAN": -0.54, "PBEsol": -0.4, "RPBE": -0.44}], "agreement": {"margin": 0.05, "all methods": {"on_each_member's_sign": {"agree": 7, "disagree": 0}, "on_each_pair's_order": {"agree": 18, "disagree": 1, "too_close_to_tell": 2}}, "PBEsol against r²SCAN": {"on_each_member's_sign": {"agree": 7, "disagree": 0}, "on_each_pair's_order": {"agree": 18, "disagree": 1, "too_close_to_tell": 2}, "mean_difference": 0.0686, "mean_absolute_difference_as_percent_of_the_mean_size": 16.7, "mean_absolute_difference_in_changes_between_members_as_percent_of_their_mean_size": 17.7}, "RPBE against r²SCAN": {"on_each_member's_sign": {"agree": 7, "disagree": 0}, "on_each_pair's_order": {"agree": 20, "disagree": 0, "too_close_to_tell": 1}, "mean_difference": 0.107, "mean_absolute_difference_as_percent_of_the_mean_size": 16.5, "mean_absolute_difference_in_changes_between_members_as_percent_of_their_mean_size": 8.3}}}, {"quantity": "activation energy of that mover's dilute flux in the easiest direction less the perfect crystal's, in eV (with the segregation energy counted)", "methods_and_checks": [{"for": ["H as an interstitial", "B as an interstitial", "C as an interstitial", "O as an interstitial", "the Co interstitial"], "about": "r²SCAN forms and saddles in the DFT code, from a learned potential's search, with the other methods as single points on those structures, scaled to their own lattices. They're at 0 K, with one defect in a small periodic cell. Each migration barrier counts from the lowest state in its own cell, so a boundary that binds the mover can have a higher one than the crystal and still carry more. A migration barrier leaves out the cost of forming the defect. Antisites weren't sought beside a guest, while one of the host's own defects stands for any small group that was found with that atom less or more. Too few measurements could be compared to pass or fail our migration barriers in conducting compounds. The mean error of r²SCAN was 1.56 eV for 3 loosely measured activation energies of guests in films of TiN (205% of their size, with all of ours too high). Such measurements disagree widely, and a film may have open gaps between its grains. "}, {"for": ["F as an interstitial", "the Si interstitial"], "about": "r²SCAN forms and saddles in the DFT code, from a learned potential's search, with the other methods as single points on those structures, scaled to their own lattices. They're at 0 K, with one defect in a small periodic cell. Each migration barrier counts from the lowest state in its own cell, so a boundary that binds the mover can have a higher one than the crystal and still carry more. A migration barrier leaves out the cost of forming the defect. Antisites weren't sought beside a guest, while one of the host's own defects stands for any small group that was found with that atom less or more. Too few measurements could be compared to pass or fail our migration barriers in conducting compounds. The mean error of r²SCAN was 1.56 eV for 3 loosely measured activation energies of guests in films of TiN (205% of their size, with all of ours too high). Such measurements disagree widely, and a film may have open gaps between its grains. The perfect crystal's energy, from which a segregation energy counts, is corrected to a cell of 324 sites, by r²SCAN's change there, in every method. "}], "members": [{"member": "H as an interstitial", "r²SCAN": 0.02, "PBEsol": -0.02, "RPBE": 0.0}, {"member": "B as an interstitial", "note": "In the perfect crystal its lowest form is B on Co and what that has displaced, which in r²SCAN is 1.61 eV under the lowest listed one with no antisite. For B as an interstitial, at the boundary: its lowest form also has Co of the clean cell over 0.7 Å from any site, as when the guest pushes an atom aside or takes its place. The relaxed hops of its routes don't pass that form, so its barriers assume equilibrium between the forms, and leaving it may take more. For B as an interstitial, in the perfect crystal: its lowest form has an atom on another element's site, and might come apart. Such forms weren't sought systematically, so other cells may have one that was missed. In r²SCAN, at the relaxations' settings, it lies 1.57 eV under the lowest relaxed form with none, from which its barriers would be that much lower. Its routes don't pass that form, so its barriers assume equilibrium between the forms, and leaving it may take more. For B as an interstitial, in the perfect crystal: its route in any direction passes a form with an atom on another element's site, and such routes weren't sought systematically. For B as an interstitial, in the perfect crystal: its lowest form also has Co of the clean cell over 0.7 Å from any site, as when the guest pushes an atom aside or takes its place. ", "r²SCAN": -0.89, "PBEsol": -0.83, "RPBE": -0.86}, {"member": "C as an interstitial", "note": "In the perfect crystal its lowest form is C on Co and what that has displaced, which in r²SCAN is 0.90 eV under the lowest listed one with no antisite. For C as an interstitial, in the perfect crystal: its lowest form has an atom on another element's site, and might come apart. Such forms weren't sought systematically, so other cells may have one that was missed. In r²SCAN, at the relaxations' settings, it lies 0.82 eV under the lowest relaxed form with none, from which its barriers would be that much lower. Its routes don't pass that form, so its barriers assume equilibrium between the forms, and leaving it may take more. For C as an interstitial, in the perfect crystal: its lowest form also has Co of the clean cell over 0.7 Å from any site, as when the guest pushes an atom aside or takes its place. ", "r²SCAN": -1.12, "PBEsol": -1.08, "RPBE": -1.11}, {"member": "O as an interstitial", "note": "For O as an interstitial, at the boundary: its lowest form also has Co of the clean cell over 0.7 Å from any site, as when the guest pushes an atom aside or takes its place. The relaxed hops of its routes don't pass that form, so its barriers assume equilibrium between the forms, and leaving it may take more.", "r²SCAN": -0.64, "PBEsol": -0.56, "RPBE": -0.49}, {"member": "F as an interstitial", "note": "For F as an interstitial, at the boundary: its lowest form also has Co of the clean cell over 0.7 Å from any site, as when the guest pushes an atom aside or takes its place. The relaxed hops of its routes don't pass that form, so its barriers assume equilibrium between the forms, and leaving it may take more. For F as an interstitial, at the boundary: the final single point at its highest point along [1-10] is magnetic, which lowers it by 0.10 eV in r²SCAN, and it wasn't relaxed in that state. For F as an interstitial, in the perfect crystal: its lowest form also has Co of the clean cell over 0.7 Å from any site, as when the guest pushes an atom aside or takes its place. Its routes don't pass that form, so its barriers assume equilibrium between the forms, and leaving it may take more.", "r²SCAN": -1.23, "PBEsol": -0.9, "RPBE": -0.91}, {"member": "the Si interstitial", "note": "In the perfect crystal its lowest form is Si on Co and what that has displaced, which in r²SCAN is 0.97 eV under the lowest listed one with no antisite. For the Si interstitial, at the boundary: its highest hop along [1-10] moves 3 atoms at once, by 7.7 Å in all, in a cell only 8.4 Å wide, so its barrier may depend on that width. For the Si interstitial, in the perfect crystal: its lowest form has an atom on another element's site, and might come apart.", "r²SCAN": -1.56, "PBEsol": -1.73, "RPBE": -1.63}, {"member": "the Co interstitial", "r²SCAN": -0.32, "PBEsol": -0.27, "RPBE": -0.37}], "agreement": {"margin": 0.05, "all methods": {"on_each_member's_sign": {"agree": 6, "disagree": 0, "too_close_to_tell": 1}, "on_each_pair's_order": {"agree": 19, "disagree": 1, "too_close_to_tell": 1}}, "PBEsol against r²SCAN": {"on_each_member's_sign": {"agree": 6, "disagree": 0, "too_close_to_tell": 1}, "on_each_pair's_order": {"agree": 20, "disagree": 1}, "mean_difference": 0.05, "mean_absolute_difference_as_percent_of_the_mean_size": 13.3, "mean_absolute_difference_in_changes_between_members_as_percent_of_their_mean_size": 25.0}, "RPBE against r²SCAN": {"on_each_member's_sign": {"agree": 6, "disagree": 0, "too_close_to_tell": 1}, "on_each_pair's_order": {"agree": 19, "disagree": 1, "too_close_to_tell": 1}, "mean_difference": 0.0529, "mean_absolute_difference_as_percent_of_the_mean_size": 11.2, "mean_absolute_difference_in_changes_between_members_as_percent_of_their_mean_size": 23.0}}}]}